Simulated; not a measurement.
{"formula": "PdV2Te6", "space_group": "C2/m", "property": "plasma frequency and Fermi velocity", "method": {"name": "r²SCAN+rVV10", "program": "The DFT code and BoltzTraP2 26.3.1", "known_error": "In our tests on 28 metals, its plasma frequencies missed the measured ones by 13% in the median and were mostly too high, most of all in the magnets Fe and FeSn, at 1.7 and 2.6 times the measured."}, "notes": ["BoltzTraP2 interpolated the bands from 257 irreducible k-points. The sums over the Fermi surface are at 300 K, without spin–orbit coupling. The plasma frequency is Drude's, unscreened. All electrons are taken to have one mean free path λ, which isn't calculated. Correlations that make electrons heavier are left out.", "These are the figures of the magnetic order that is given, and can change much with that order."], "caution": "The crystal's structure or ground state is in some doubt; see the notes after the results.", "structure": {"cell": {"a": 13.489, "b": 3.439, "c": 11.024, "beta": 116.4}, "sites": [["Pd", "2a", 0, 0, 0], ["V", "4i", 0.3272, 0, 0.7111], ["Te", "4i", 0.0036, 0, 0.2404], ["Te", "4i", 0.2156, 0, 0.1275], ["Te", "4i", 0.3354, 0, 0.4568]], "relaxed_in": "r²SCAN+rVV10", "starting_structure": "a guess, made by putting other elements into a structure that a learned potential had relaxed, and scaling its cell"}, "values": {"plasma_frequency_eV": 1.85, "rms_fermi_velocity_1e5_m_per_s": 3.54, "resistivity_times_mean_free_path_1e-16_ohm_m2": 53.5, "lowest_plasma_frequency_eV": 1.05, "highest_plasma_frequency_eV": 2.69, "resistivity_times_mean_free_path_along_best_axis_1e-16_ohm_m2": 26.9, "resistivity_times_mean_free_path_along_worst_axis_1e-16_ohm_m2": 136}, "ground_state": {"method": "r²SCAN+rVV10", "program": "dft", "energy_above_hull_meV_per_atom": 156, "magnetic_order": "antiferromagnetic"}, "notes_on_the_results": {"notes": ["The plasma frequency is 2.69 eV along b, 1.37 at 13° from [101] and 1.05 along [10−1], with a root mean square of 1.85. On their own k-mesh, these sums have 0.26 states per eV and atom at the Fermi level.", "The resistivity times λ is 26.9 × 10⁻¹⁶ Ω m² along b, 86.4 at 14° from [101] and 136 along [10−1], with a harmonic mean of 53.5.", "The remaining notes are on the crystal's structure and ground state.", "DFT often gives a metal weak moments that the real one lacks, so this one's may not be real."]}, "run_times": {"this_property": ["r²SCAN+rVV10 single point with band energies, 3 runs (9 atoms, 432 k-points, spin-polarised): from 46 s (bands at 257 k-points) to 2.3 min (bands at 320 k-points) on 16 vCPUs, summing to 4.2 min.", "BoltzTraP2, band interpolation and Boltzmann transport, 2 runs (9 atoms, 8 bands): 3 s (111 irreducible k-points) and 3 s (257 irreducible k-points) on 4 vCPUs (AMD EPYC).", "Together these used 68 vCPU-minutes."]}}